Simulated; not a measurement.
{"material": "Pm-3m AuZn(110) on P2/c GdTaO₄(010)", "family": "metals on semiconductors and insulators", "design": {"substrate": "GdTaO4", "film": "AuZn", "fit": 1}, "method": "One abrupt interface between two stoichiometric slabs in vacuum, at 0 K, with the film strained to the substrate. Indices are on the axes of each space group's standard setting. Each crystal was relaxed beforehand in r²SCAN+rVV10 in VASP. The learned potential PET-MAD ranked its faces and endings, and with D3 chose the arrangement, and but for magnetic metals and some other magnets set the film's thinning and inner displacements and each slab's far face, which DFT holds as they are. r²SCAN+rVV10 in our DFT code (PAW, 480 eV, dipole correction) relaxed up to 6 Å on each side of the interface, and the same atoms of each slab alone, for up to three pairs of endings. The values are those of the pair with the highest work of separation less the cost of its two cuts, which is the potential's less what the bare slabs gain in DFT. Band edges are those of the unstrained bulk crystals in HSE06, plus any spin–orbit shift from r²SCAN in VASP, lined up by the atoms' potentials in each slab's middle, and followed to the interface along any field there.", "check_against_measurements": {"summary": "The barriers were compared with published measurements on 249 pairs, whatever face was measured and with a pair's two barriers related by its measured gap, and were 0.45 eV off for electrons and 0.53 for holes (root mean square), with the largest misses on wide gaps. Their differences between two substrates under one metal beat predicting none, though for electrons only narrowly without the gaps of over 5 eV, but those between two metals on one substrate didn't: they were 0.44 eV off against 0.38, though 70% of those measured at 0.2 eV or more had the right sign. The works were compared with those of 62 pairs, mostly from liquid drops on ceramics or glass and then raised by 28% (the median by which the solid metals' calculated surface energies exceed their liquids' measured surface tensions), and were 0.76 J/m² too high on average, most of all on nitrides, SiC and diamond, and their differences were worse than predicting none (1.04 against 0.54 J/m²). The dipole is unchecked. Where two metals' barriers were calculated to differ by 0.65 eV or more, the measured difference was typically a third of that, so a ranking of metals is the calculation's, and may not hold in real contacts. The 25 electron barriers that were calculated at 0.6 eV or less, with 1.5 eV or more for holes, were 0.5 eV too low on average. About a fifth of the library was added after this comparison: most of its magnets, ordered alloys and semimetals, every crystal of over 24 atoms, and those with Pr, Nd or a noble gas. Eleven electron barriers with those metals, seven of them Cr's, were then 0.77 eV off, or 0.43 without Cr on BN, which was 2.2 eV too low. Three more were stopped unfinished.", "properties": {"electron barrier": {"bar": "missed, with an error in a change of substrate of 0.63 eV, against a bar of 0.40 and 1.31 for predicting no change", "least_change_taken_as_resolved": "0.65 eV"}, "hole barrier": {"bar": "missed, with an error in a change of substrate of 0.80 eV, against a bar of 0.40 and 1.71 for predicting no change", "least_change_taken_as_resolved": "0.8 eV"}}, "failed": {"a barrier's change between two metals on one substrate": "an error of 0.44 eV, against a bar of 0.40 and 0.38 for predicting no change", "work of separation": "an error in a change of 1.04 J/m², against a bar of 0.45 and 0.54 for predicting no change"}}, "warnings": ["The 4f electrons of Gd are held in the core, as for a trivalent atom, by pslibrary's PAW files with an added f projector that was set by agreement with VASP.", "Nothing tests how far the two crystals would react in time, or whether this interface could be grown. Other faces, endings or oxygen contents can give very different values."], "caution": "Some of these results are doubtful; see the notes after them.", "substrate": {"formula": "GdTaO4", "space_group": "P2/c", "lattice_lengths_A": [5.141, 5.462, 5.326], "face": "(010)", "cells_in_the_ending": 1, "outer_planes_before_relaxing": "O₂, Gd at 0.8 Å, Ta at 1.2 Å, O₂ at 1.9 Å", "on_the_relaxed_bare_face": "each element's outermost atom lies at a depth of 0.0 Å for O, 0.9 Å for Gd and 1.1 Å for Ta", "hse06_gap_eV": 5.6, "r2scan_rvv10_gap_without_spin_orbit_coupling_eV": 4.54, "spin_orbit_coupling_included": true, "bare_ionisation_energy_eV": 8.5, "bare_electron_affinity_eV": 2.9}, "film": {"formula": "AuZn", "space_group": "Pm-3m", "lattice_lengths_A": [3.14, 3.14, 3.14], "face": "(110)", "cells_in_the_ending": 1, "outer_planes_before_relaxing": "AuZn, AuZn at 2.2 Å", "on_the_relaxed_bare_face": "each element's outermost atom lies at a depth of 0.0 Å for Zn and 0.1 Å for Au", "note": "The lattice lengths are the unstrained crystal's, and the bare levels the strained film's.", "bare_work_function_eV": 4.93}, "fit": "4 cells of AuZn(110) on 2 of GdTaO₄(010), with [1-1-1] along [001], in 54.4 Å² and 144 atoms; the film is strained by +1.8% and −4.2% in the plane and +2.1% along its normal", "values": {"electron_barrier_eV": 1.16, "hole_barrier_eV": 4.45, "work_of_separation_J_per_m2": 0.82, "shortest_distance_across_A": 2.06, "interface_dipole_eV": 0.87}, "standard_errors": {}, "definitions": {"electron_barrier_eV": "The substrate's conduction edge less the Fermi level.", "hole_barrier_eV": "The Fermi level less the substrate's valence edge.", "work_of_separation_J_per_m2": "The energy to part the interface into two relaxed slabs, with the film still strained.", "shortest_distance_across_A": "The shortest distance between an atom of the substrate and one of the film.", "interface_dipole_eV": "How far joining raises the film's levels against the substrate's, from where a common vacuum level puts them."}, "search": ["the learned potential PET-MAD, with D3's dispersion, relaxed 32 placings, and has a work of separation of 0.88 J/m² for this one", "GdTaO₄ ends, before relaxing and in one cell of its face, in O₂, Gd at 0.8 Å, Ta at 1.2 Å, O₂ at 1.9 Å", "AuZn ends, before relaxing and in one cell of its face, in AuZn, AuZn at 2.2 Å", "the potential has no spin, and was given Y in place of Gd"], "other_endings": [], "bonding": "shortest distance across 2.06 Å (Zn–O, the film's atom first); contacts within 1.17 times their covalent radii and 0.7 Å of both atoms' shortest: Zn–O 7.4 per nm² at 2.06–2.11 Å, Au–Gd 7.4 per nm² at 3.27–3.55 Å", "structure": {"cell_A": [[0.619, 5.29, 0.0], [-10.282, 0.0, 0.0], [0.0, 0.0, 48.0]], "symbols": "O O Gd Ta O O O O Ta Gd O O O O Gd Ta O O O O Ta Gd O O O O Gd Ta O O O O Ta Gd O O O O Gd Ta O O O O Ta Gd O O O O Gd Ta O O O O Ta Gd O O O O Gd Ta O O O O Ta Gd O O O O Gd Ta O O O O Ta Gd O O O O Gd Ta O O O O Ta Gd O O Au Zn Au Zn Au Zn Au Zn Au Zn Au Zn Au Zn Au Zn Au Zn Au Zn Au Zn Au Zn Au Zn Au Zn Au Zn Au Zn Au Zn Au Zn Au Zn Au Zn Au Zn Au Zn Au Zn Au Zn", "substrate_atoms": 96, "positions_from_the_learned_potential_A": [[-3.09, 5.06, 6.78], [-1.12, 2.88, 6.79], [-4.99, 1.32, 7.74], [-2.11, 3.97, 7.89], [-3.48, 2.73, 8.63], [-0.73, 5.21, 8.63], [-1.09, 2.58, 9.44], [-3.75, 0.06, 9.44], [-2.42, 1.32, 10.12], [-4.68, 3.97, 10.47], [-1.23, 0.51, 11.31], [-3.6, 2.14, 11.31], [-3.29, 4.75, 12.2], [-0.92, 3.18, 12.2], [-4.99, 1.32, 13.03], [-2.11, 3.97, 13.42], [-3.44, 2.69, 14.14], [-0.77, 5.24, 14.14], [-1.08, 2.6, 14.81], [-3.75, 0.04, 14.81], [-2.42, 1.32, 15.53], [-4.68, 3.97, 15.92], [-1.23, 0.54, 16.75], [-3.6, 2.1, 16.75], [-3.29, 4.75, 17.66], [-0.92, 3.18, 17.66], [-4.99, 1.32, 18.49], [-2.11, 3.97, 18.88], [-3.44, 2.69, 19.6], [-0.77, 5.24, 19.6], [-1.08, 2.6, 20.27], [-3.75, 0.04, 20.27], [-2.42, 1.32, 20.99], [-4.68, 3.97, 21.38], [-1.23, 0.54, 22.21], [-3.6, 2.1, 22.21], [-3.3, 4.76, 23.14], [-0.92, 3.17, 23.13], [-4.99, 1.32, 23.89], [-2.11, 3.96, 24.3], [-3.42, 2.66, 25.01], [-0.79, 5.26, 25.01], [-1.05, 2.63, 25.78], [-3.78, 0.0, 25.8], [-2.41, 1.32, 26.38], [-4.67, 3.95, 26.83], [-1.3, 0.46, 27.61], [-3.49, 2.2, 27.61], [-8.23, 5.06, 6.78], [-6.27, 2.88, 6.79], [0.15, 1.32, 7.74], [-7.25, 3.97, 7.89], [-8.62, 2.73, 8.63], [-5.88, 5.21, 8.63], [-6.23, 2.58, 9.44], [-8.89, 0.06, 9.44], [-7.56, 1.32, 10.12], [0.46, 3.97, 10.47], [-6.38, 0.51, 11.31], [-8.74, 2.14, 11.31], [-8.43, 4.75, 12.2], [-6.07, 3.18, 12.2], [-10.13, 1.32, 13.03], [-7.25, 3.97, 13.42], [-8.58, 2.69, 14.14], [-5.91, 5.24, 14.14], [-6.22, 2.6, 14.81], [-8.89, 0.04, 14.81], [-7.56, 1.32, 15.53], [0.46, 3.97, 15.92], [-6.38, 0.54, 16.75], [-8.74, 2.1, 16.75], [-8.43, 4.75, 17.66], [-6.07, 3.18, 17.66], [-10.13, 1.32, 18.49], [-7.25, 3.97, 18.88], [-8.58, 2.69, 19.6], [-5.91, 5.24, 19.6], [-6.22, 2.6, 20.27], [-8.89, 0.04, 20.27], [-7.56, 1.32, 20.99], [0.46, 3.97, 21.38], [-6.38, 0.54, 22.21], [-8.74, 2.1, 22.21], [-8.43, 4.77, 23.13], [-6.06, 3.16, 23.13], [-10.12, 1.32, 23.89], [-7.24, 3.97, 24.3], [-8.58, 2.69, 25.01], [-5.93, 5.27, 25.0], [-6.18, 2.61, 25.79], [-8.95, 0.06, 25.78], [-7.57, 1.33, 26.4], [0.46, 3.98, 26.8], [-6.57, 0.33, 27.61], [-8.56, 2.32, 27.63], [-2.77, 0.67, 41.14], [-2.46, 3.32, 41.22], [-1.1, 3.98, 38.85], [-4.14, 0.02, 38.9], [-2.77, 0.68, 36.62], [-2.46, 3.32, 36.62], [-1.05, 3.84, 34.4], [-3.35, 5.27, 34.28], [-2.57, 0.77, 31.79], [-2.39, 3.38, 32.1], [-0.81, 3.39, 29.86], [-3.63, 2.05, 29.63], [-4.88, 4.64, 41.14], [-5.19, 1.99, 41.22], [-3.82, 2.66, 38.85], [-6.24, 3.98, 38.9], [-4.88, 4.64, 36.62], [-5.19, 2.0, 36.62], [-3.77, 2.6, 34.36], [-6.22, 3.9, 34.46], [-4.88, 4.48, 32.3], [-5.07, 1.8, 32.08], [-3.43, 4.67, 29.79], [-6.41, 0.5, 29.66], [-7.6, 3.32, 41.14], [-7.91, 0.67, 41.22], [-6.55, 1.34, 38.85], [-8.97, 2.66, 38.9], [-7.6, 3.32, 36.62], [-7.91, 0.68, 36.62], [-6.46, 1.25, 34.37], [-8.93, 2.53, 34.45], [-7.62, 3.17, 32.28], [-7.77, 0.54, 32.1], [-6.02, 3.08, 29.9], [-8.67, 2.22, 29.71], [-0.05, 1.99, 41.14], [0.26, 4.64, 41.22], [-9.27, 0.01, 38.85], [-1.41, 1.34, 38.9], [-0.05, 2.0, 36.62], [0.26, 4.64, 36.62], [-8.64, 5.2, 34.35], [-1.43, 1.2, 34.3], [0.12, 1.78, 32.17], [0.25, 4.46, 32.12], [-8.38, 4.88, 29.97], [-1.01, 0.77, 29.59]], "relaxed_positions_A": [[-3.09, 5.06, 6.78], [-1.12, 2.88, 6.79], [-4.99, 1.32, 7.74], [-2.11, 3.97, 7.89], [-3.48, 2.73, 8.63], [-0.73, 5.21, 8.63], [-1.09, 2.58, 9.44], [-3.75, 0.06, 9.44], [-2.42, 1.32, 10.12], [-4.68, 3.97, 10.47], [-1.23, 0.51, 11.31], [-3.6, 2.14, 11.31], [-3.29, 4.75, 12.2], [-0.92, 3.18, 12.2], [-4.99, 1.32, 13.03], [-2.11, 3.97, 13.42], [-3.44, 2.69, 14.14], [-0.77, 5.24, 14.14], [-1.08, 2.6, 14.81], [-3.75, 0.04, 14.81], [-2.42, 1.32, 15.53], [-4.68, 3.97, 15.92], [-1.23, 0.54, 16.75], [-3.6, 2.1, 16.75], [-3.29, 4.75, 17.66], [-0.92, 3.18, 17.66], [-4.99, 1.32, 18.49], [-2.11, 3.97, 18.88], [-3.44, 2.69, 19.6], [-0.77, 5.24, 19.6], [-1.08, 2.6, 20.27], [-3.75, 0.04, 20.27], [-2.42, 1.32, 20.99], [-4.68, 3.97, 21.38], [-1.23, 0.54, 22.21], [-3.6, 2.1, 22.21], [-3.29, 4.76, 23.14], [-0.93, 3.18, 23.14], [-4.99, 1.32, 23.96], [-2.11, 3.96, 24.34], [-3.41, 2.65, 25.03], [-0.79, 5.27, 25.03], [-1.05, 2.65, 25.8], [-3.78, -0.01, 25.8], [-2.41, 1.32, 26.42], [-4.67, 3.95, 26.92], [-1.3, 0.5, 27.65], [-3.51, 2.15, 27.65], [-8.23, 5.06, 6.78], [-6.27, 2.88, 6.79], [0.15, 1.32, 7.74], [-7.25, 3.97, 7.89], [-8.62, 2.73, 8.63], [-5.88, 5.21, 8.63], [-6.23, 2.58, 9.44], [-8.89, 0.06, 9.44], [-7.56, 1.32, 10.12], [0.46, 3.97, 10.47], [-6.38, 0.51, 11.31], [-8.74, 2.14, 11.31], [-8.43, 4.75, 12.2], [-6.07, 3.18, 12.2], [-10.13, 1.32, 13.03], [-7.25, 3.97, 13.42], [-8.58, 2.69, 14.14], [-5.91, 5.24, 14.14], [-6.22, 2.6, 14.81], [-8.89, 0.04, 14.81], [-7.56, 1.32, 15.53], [0.46, 3.97, 15.92], [-6.38, 0.54, 16.75], [-8.74, 2.1, 16.75], [-8.43, 4.75, 17.66], [-6.07, 3.18, 17.66], [-10.13, 1.32, 18.49], [-7.25, 3.97, 18.88], [-8.58, 2.69, 19.6], [-5.91, 5.24, 19.6], [-6.22, 2.6, 20.27], [-8.89, 0.04, 20.27], [-7.56, 1.32, 20.99], [0.46, 3.97, 21.38], [-6.38, 0.54, 22.21], [-8.74, 2.1, 22.21], [-8.42, 4.76, 23.14], [-6.08, 3.17, 23.14], [-10.12, 1.32, 23.96], [-7.25, 3.97, 24.35], [-8.57, 2.67, 25.03], [-5.94, 5.27, 25.02], [-6.18, 2.62, 25.8], [-8.94, 0.03, 25.81], [-7.56, 1.33, 26.44], [0.45, 3.97, 26.93], [-6.54, 0.38, 27.64], [-8.56, 2.28, 27.67], [-2.81, 0.73, 41.22], [-2.5, 3.38, 41.29], [-1.14, 4.04, 38.93], [-4.17, 0.08, 38.97], [-2.81, 0.74, 36.7], [-2.5, 3.38, 36.7], [-1.04, 3.81, 34.47], [-3.31, 5.27, 34.33], [-2.59, 0.79, 31.89], [-2.41, 3.4, 32.15], [-0.81, 3.38, 29.89], [-3.59, 2.07, 29.7], [-4.91, 4.7, 41.22], [-5.22, 2.06, 41.29], [-3.86, 2.72, 38.93], [-6.28, 4.05, 38.97], [-4.92, 4.71, 36.7], [-5.22, 2.06, 36.7], [-3.74, 2.63, 34.42], [-6.24, 3.86, 34.54], [-4.92, 4.5, 32.39], [-5.05, 1.82, 32.11], [-3.41, 4.68, 29.86], [-6.4, 0.52, 29.72], [-7.64, 3.38, 41.22], [-7.95, 0.74, 41.29], [-6.59, 1.4, 38.93], [-9.0, 2.72, 38.97], [-7.64, 3.38, 36.7], [-7.95, 0.74, 36.7], [-6.39, 1.21, 34.42], [-8.89, 2.49, 34.53], [-7.65, 3.22, 32.36], [-7.75, 0.59, 32.17], [-6.0, 3.11, 29.96], [-8.64, 2.25, 29.78], [-0.08, 2.06, 41.22], [0.23, 4.7, 41.29], [-9.31, 0.08, 38.93], [-1.45, 1.4, 38.97], [-0.08, 2.06, 36.7], [0.23, 4.71, 36.7], [-8.67, 5.18, 34.39], [-1.41, 1.17, 34.36], [0.13, 1.79, 32.23], [0.2, 4.47, 32.15], [-8.36, 4.9, 30.03], [-1.01, 0.76, 29.68]], "largest_force_eV_per_A": 0.031}, "notes_on_the_results": {"known_limit": "Against measurements of liquid metals on crystals with a gap, this method's works of separation did worse than predicting no change. They are those of ideal, clean faces, and can be many times the measured ones, above all on diamond, SiC and nitrides. Where our DFT code holds a lanthanide's 4f shell in the core, it uses pslibrary's PAW files with an added f projector. That projector was set by agreement with VASP, so a repeat in VASP isn't wholly independent. ", "warnings": ["The joined cell has rearranged, moving an atom of Zn in AuZn by 2.1 Å, and another search could end elsewhere."]}, "run_times": ["structure search with the learned potential PET-MAD and D3 (144 atoms): 448 s on 16 vCPUs (AMD EPYC).", "r²SCAN+rVV10 potentials and edges of a bulk crystal in our DFT code (12 atoms): 5 s on 16 vCPUs (AMD EPYC).", "HSE06 band edges of a bulk crystal in our DFT code (12 atoms): 31 s on 16 vCPUs (AMD EPYC).", "r²SCAN+rVV10 relaxation of a slab in our DFT code, 2 runs (96 to 144 atoms): 450 to 3,747 s each on 16 vCPUs (AMD EPYC, Intel Xeon).", "r²SCAN+rVV10 single point of a slab in our DFT code, 2 runs (96 to 144 atoms): 273 to 3,446 s each on 16 vCPUs (AMD EPYC, Intel Xeon).", "r²SCAN+rVV10 relaxation of a slab in our DFT code (48 atoms): 34 s on 16 vCPUs (AMD EPYC).", "r²SCAN+rVV10 single point of a slab in our DFT code (48 atoms): 52 s on 16 vCPUs (AMD EPYC)."]}